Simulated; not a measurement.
{"material": "amorphous Ge₁₉Te₈₁", "family": "chalcogenide glasses", "design": {"Ge": 19, "As": 0, "Sb": 0, "Si": 0, "Ga": 0, "chalcogens": {"Te": 100}}, "nominal_atomic_percent": {"Ge": 19, "Te": 81.0}, "method": "One small cell of this glass, which a learned potential quenched from the melt. r²SCAN-D3 in the DFT code relaxed the atoms without spin, in a cell whose volume the potential had set, and HSE06 was run on the result. A gap lies between a cell's highest filled and lowest empty levels at Γ. The gap without tail states leaves about four orbitals per hundred atoms out of each band. The formation energy is from the elements' crystals, with no correction. The quench is many orders of magnitude faster than any real melt's, and the glass has no hydrogen or pores, so a deposited film may be denser or lighter. This composition may crystallise or unmix when it is really melted. In tests r²SCAN-D3 lowered the potential's resting cells by 20 to 75 meV/atom, so the potential's structures are approximate.", "check_against_measurements": "None of these values has been checked against measurements.", "atoms_in_the_cell": {"Ge": 15, "Te": 64}, "shows_crystalline_order": false, "formation_energy_ev_per_atom": 0.08, "r2scan_gap_ev": 0.304, "r2scan_gap_without_tail_states_ev": 0.904, "hse06_gap_ev": 0.56, "hse06_gap_without_tail_states_ev": 1.23, "relaxation": {"converged": true, "steps": 17, "energy_change_ev": -3.023, "largest_force_left_ev_per_angstrom": 0.034}, "structure_from_the_learned_potential": {"cubic_cell_side_angstrom": 14.163, "positions_angstrom": {"Ge": [[10.34, 9.319, 8.171], [6.405, 10.775, 9.942], [7.927, 12.483, 8.902], [4.535, 9.831, 2.848], [9.144, 3.582, 12.371], [2.259, 13.121, 4.341], [8.146, 0.574, 10.046], [6.837, 3.811, 8.868], [10.51, 10.451, 11.975], [4.429, 12.549, 6.988], [2.55, 6.245, 3.485], [0.93, 14.113, 7.953], [6.599, 10.634, 12.423], [0.238, 5.031, 6.444], [0.16, 4.261, 9.757]], "Te": [[6.368, 8.331, 8.997], [2.869, 14.111, 2.024], [8.949, 8.551, 6.09], [2.083, 4.047, 8.009], [11.088, 0.766, 5.553], [12.718, 13.255, 13.31], [1.769, 0.562, 10.388], [8.621, 0.538, 3.352], [0.939, 9.258, 2.074], [10.526, 13.015, 2.132], [4.762, 12.248, 13.304], [8.742, 11.745, 13.379], [9.132, 5.905, 6.846], [4.492, 4.851, 13.816], [6.917, 10.889, 2.682], [10.103, 11.132, 4.156], [13.852, 12.883, 4.166], [5.661, 3.703, 2.58], [12.023, 9.108, 13.635], [12.717, 1.126, 7.907], [3.057, 3.685, 3.749], [3.249, 6.432, 11.45], [3.343, 10.805, 5.066], [2.252, 8.5, 9.627], [0.957, 11.998, 12.895], [12.753, 8.397, 7.916], [10.365, 11.956, 7.967], [1.175, 7.28, 5.496], [12.395, 5.238, 8.206], [4.107, 12.006, 9.553], [11.603, 3.735, 0.785], [6.336, 5.271, 6.646], [8.723, 7.559, 13.982], [13.607, 1.97, 10.928], [3.32, 10.161, 0.532], [11.193, 3.34, 4.533], [13.408, 10.798, 6.183], [6.943, 13.038, 6.547], [4.738, 2.356, 9.38], [11.478, 4.824, 12.397], [8.735, 3.566, 0.81], [7.524, 5.158, 10.989], [0.18, 0.763, 1.708], [1.099, 6.616, 1.324], [5.981, 1.074, 11.473], [4.011, 8.113, 7.552], [12.157, 9.362, 3.345], [6.121, 8.235, 13.375], [13.987, 3.456, 4.392], [3.019, 0.642, 6.283], [0.968, 11.476, 8.224], [4.959, 7.305, 3.309], [6.117, 13.533, 2.633], [8.798, 2.271, 8.15], [9.377, 8.592, 10.504], [0.163, 9.444, 12.129], [11.809, 12.316, 10.673], [3.203, 2.491, 13.355], [8.52, 7.467, 2.605], [9.937, 1.104, 11.848], [7.065, 2.984, 4.886], [0.577, 5.787, 11.864], [11.17, 6.78, 3.05], [0.676, 3.173, 0.264]]}}, "structure_relaxed_by_dft": {"cubic_cell_side_angstrom": 14.163, "positions_angstrom": {"Ge": [[10.027, 9.283, 7.791], [6.516, 10.578, 10.05], [8.001, 12.263, 8.872], [4.489, 9.869, 2.986], [9.28, 3.413, 12.042], [2.381, 13.199, 4.389], [8.209, 0.385, 9.912], [6.68, 3.667, 8.958], [10.647, 10.371, 11.793], [4.447, 12.263, 7.092], [2.653, 6.166, 3.737], [0.665, 13.752, 7.721], [6.73, 10.605, 12.543], [0.461, 4.938, 6.861], [0.484, 4.075, 10.122]], "Te": [[6.158, 8.142, 9.2], [2.914, 0.198, 2.095], [8.15, 8.785, 5.973], [2.428, 4.106, 8.38], [11.212, 0.722, 5.862], [12.327, 13.381, 13.367], [1.709, 14.161, 10.237], [7.829, 0.441, 3.628], [0.954, 9.037, 2.568], [9.741, 0.54, 1.587], [4.723, 12.086, 13.283], [8.955, 11.634, 13.356], [8.728, 6.113, 6.18], [4.647, 4.369, 13.756], [6.857, 10.935, 2.581], [10.151, 12.319, 3.399], [13.966, 13.314, 4.674], [5.776, 3.799, 2.618], [12.376, 8.895, 13.106], [12.654, 1.119, 8.162], [3.327, 3.649, 3.913], [3.47, 6.43, 11.52], [3.114, 10.756, 5.226], [2.029, 8.173, 9.654], [0.646, 12.331, 14.132], [12.225, 8.194, 7.065], [10.423, 11.861, 7.888], [1.159, 7.2, 5.686], [12.723, 5.07, 8.662], [4.178, 11.764, 9.618], [11.811, 3.408, 0.396], [6.18, 5.225, 6.828], [8.737, 7.399, 13.78], [14.003, 1.749, 11.201], [2.978, 10.15, 0.833], [11.565, 3.229, 4.668], [13.122, 10.567, 5.592], [6.97, 12.463, 6.478], [4.656, 2.142, 9.743], [11.482, 4.938, 12.253], [8.841, 3.37, 0.537], [7.653, 5.121, 10.9], [0.143, 1.044, 2.057], [1.123, 6.445, 1.659], [6.418, 1.166, 11.606], [3.841, 8.107, 7.624], [12.149, 10.692, 2.426], [6.16, 8.221, 13.492], [0.122, 3.226, 4.891], [3.125, 0.389, 6.575], [0.499, 11.15, 7.956], [5.019, 7.353, 3.458], [5.951, 13.373, 1.573], [8.517, 2.114, 7.969], [9.377, 8.594, 10.288], [0.464, 10.21, 12.335], [11.978, 12.399, 10.756], [2.973, 2.35, 13.199], [8.769, 7.889, 2.406], [10.27, 0.992, 11.38], [7.13, 2.835, 4.947], [0.901, 5.741, 12.14], [11.422, 7.954, 2.783], [0.765, 3.344, 0.527]]}}, "run_times": ["a learned potential's quench at 0.5 K/ps in LAMMPS, 4 melts to a run, 4 runs (400 atoms): 6,352 to 6,615 s each on 4 vCPUs (AMD EPYC).", "a learned potential's quench of 6 small cells in LAMMPS (79 atoms): 162 s on 4 vCPUs (AMD EPYC).", "r²SCAN-D3 relaxation, 6 runs (79 atoms): 413 to 741 s each on 16 vCPUs (Intel Xeon).", "r²SCAN-D3 single point, 6 runs (79 atoms): 15 to 34 s each on 16 vCPUs (Intel Xeon).", "HSE06 single point, 6 runs (79 atoms): 38 to 116 s each on 16 vCPUs (AMD EPYC, Intel Xeon)."]}